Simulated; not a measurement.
{"film": "amorphous InGaZnO₄ (cooled at 270 K/ps)", "defect": "one added F", "series": "Added F atoms in amorphous InGaZnO₄ (cooled at 270 K/ps), from site to site", "method": "Plane-wave PAW DFT in our DFT code, at the one k-point (¼, ¼, ¼) and at the film's own fixed lattice. r²SCAN found the structures, with the middle of a smooth cutoff at 330 eV in the searches and then at 540 eV. HSE06, DD-PBE0 and HISS are single points at those structures, at 510 eV. DD-PBE0 has 1/ε∞ = 0.279 of exact exchange, by the film's calculated ε∞, and HISS is a double range-separated hybrid. An even number of electrons was relaxed without spin, and then tested for a lower magnetic state in r²SCAN, but not in the hybrids. \"HSE06, relaxed\" is no single point, but has each structure converged again in HSE06. At each charge DFT relaxed starting structures about the site. Where a first round of those gave a form of the wanted sort, with an even number of electrons, a learned potential proposed more. The lowest form of that sort was taken, which needn't be the lowest in the cell. Where hops were searched, it then settled, step by step, into any lower minimum that it reaches with its charge kept, either over less than 0.2 eV or, if that minimum is no hop away, by a way no higher than its lowest hop. The film wasn't annealed about it. Only the ion F⁻ was searched, between the film's atoms or in the place of an O that it pushes out. The first starts lay within about 3.5 Å of the chosen O, and were followed wherever they relaxed to. A hop moves the defect by over 1.5 Å, or changes which anions are bonded to each other. It keeps its charge all the way, and in r²SCAN has a barrier back of at least 0.15 eV. Ways on which the charge leaves for a band weren't aimed at, and don't count. A move of under 2.5 Å counts only if the ion both loses a metal and gains one. Changing places with an O was hardly searched. A hop may only cross the void that it's in, and leaving that can take several times as much, so the lowest doesn't show how mobile it is. A hop's barrier is r²SCAN's highest saddle over the start, with no zero-point energy or correction for images. Where it has several, those within 0.1 eV of that one were tested too, and some lower ones, as where its prefactor is large. Its rate adds the waiting time over any of them that lengthens the wait by a quarter or more in some method. An untested one may still be the slowest. A rate is along that one way, and counts no time in any minimum but the start. A hop's end may fall further. A single hop may be undone, so these aren't the activation energies of diffusion. Climbing-image nudged elastic bands (NEBs) ran towards the likeliest neighbouring minima. A saddle was sought at each hump, and any that converged was relaxed down both sides, until saddles, or NEBs with no hump, joined the two ends, or a few rounds had run. The lowest hops found are given, with each sort of end in turn. Rates are from harmonic transition-state theory with quantum modes and no thermal expansion, times Skodje and Truhlar's tunnelling factor for a parabolic barrier. A prefactor is one saddle's rate divided by exp(−barrier/kT), so it includes the zero-point energy, which the barrier leaves out. Every method's rate has r²SCAN's prefactor, in which any other mode within 15 cm⁻¹ of zero counts as 15. The modes are the whole cell's, at the lower cutoff. Structures and charges are r²SCAN's. A way that was still unjoined after a few rounds of NEBs was dropped, unless those put it under every joined hop, in which case more were run. In, Ga and Zn count as bonded to O, F or N within 2.65, 2.35 and 2.5 Å, and to Cl within 0.35 more. Two anions are bonded within 2.1 Å, or 2.3 with Cl. A metal's count of O leaves out an added O₂. Its bond to O is broken or made if it passes that length by 0.15 Å on both sides.", "film's_making": "The film is modelled by 8 cubic, periodic and stoichiometric cells of 168 atoms, with no surface and no hydrogen of their own. A learned potential cooled each from a melt, at 270 K/ps from 1,900 to 700 K, at no pressure. r²SCAN relaxed the cells to zero pressure, though a cube keeps a shear stress of about 1 GPa, and aged them: it put a vacancy (neutral, and +2) or a proton at each O, or a hydride beside each metal atom, relaxed, undid that and relaxed again, and kept any form that was over 0.04 eV lower with no O–O or metal–metal bond. A wider search can still find lower ones. A sputtered or ALD film isn't made so, and its structure may differ.", "known_errors": "At 14 sites of seven such defects in two compositions, r²SCAN's search was repeated with about twice the starts and paths. Two, of F and Cl in an O's place, found lower starts and hadn't ended. Of the others' 14 lowest barriers, eight stayed within 0.05 eV, and six fell, by 3 to 23%, so a lower hop is often missed. Converged again in cells four times as large, in r²SCAN at the lower cutoff, 13 barriers moved by 0.06 eV (root mean square; 4% of their mean), and one of them by about 20%. Another, which moves 26 atoms, didn't converge there. At the same structures, 94 r²SCAN barriers, none of them O₂'s, differed in VASP by 0.05 eV (root mean square; 4% of their mean), and the oxide ion's by 9%. Against the RPA at the same structures, 131 barriers of F, Cl, N₂ and the oxide ion differed by 8% in r²SCAN, 4% in HSE06, 5% in DD-PBE0 and 14% in HISS (root mean squares, over their mean of 1.3 eV). These defects' prefactors weren't tested, and nor was the harmonic approximation.", "lab_check": "We know of no measured barrier or rate that is surely this defect's, so these values are unchecked.", "cell": {"atoms": "In24 Ga24 Zn24 O96", "side_Å": 12.9, "film's_density_g/cm³": 5.75}, "site": "cell 7, site 73, an O that was chosen at random, apart from its cell's others", "charges": [{"charge": "−1", "start": {"it_is": "a fluoride ion", "its_anions": [{"atom": "F", "its_metals_(and_how_many_O_each_has)": "Ga at 1.97 Å (4 O), In at 2.18 Å (5 O)", "Bader_charge_e": -0.81}]}, "search": "21 relaxations at neighbouring places, 24 NEBs and 21 saddles, some of which may be the same", "hops": [{"hop": "F moves to another place", "its_move_Å": 5.5, "its_metals": {"kept": "none", "lost": "InGa", "gained": "InGa"}, "saddles_on_the_way": 3, "film's_change": {"furthest_move": "F by 5.50 Å", "move_over_0.5_Å": "1 F and 2 O", "bonds_broken": "2 In–O", "bonds_made": "1 Zn–O"}, "saddle": {"its_unstable_mode_moves_most": "F", "its_anions": [{"atom": "F", "its_metals_(and_how_many_O_each_has)": "Ga at 2.01 Å (4 O), In at 2.58 Å (4 O), In at 2.62 Å (5 O)", "Bader_charge_e": -0.81}], "atoms_within_3.5_Å_of_the_moving_F_xyz": "F 0.00 0.00 0.00; Ga -1.26 1.46 0.58; O 1.15 -0.29 -2.25; O 0.29 2.50 0.47; In 0.04 -1.99 -1.64; In 1.76 1.78 -0.76; O -1.53 0.42 2.13; O -1.82 -1.19 -1.95; O -2.37 1.51 -0.84; Zn 0.12 0.87 3.09; O 3.04 -1.46 -0.25; O 0.52 -3.38 -0.25; O 1.95 0.27 2.83", "imaginary_wavenumber_cm⁻¹": 74}, "end": {"it_is": "a fluoride ion", "its_anions": [{"atom": "F", "its_metals_(and_how_many_O_each_has)": "In at 2.05 Å (4 O), Ga at 2.16 Å (4 O)", "Bader_charge_e": -0.79}]}, "end_over_the_start_eV": {"r²SCAN": 0.55, "HSE06": 0.47, "DD-PBE0": 0.44, "HISS": 0.35, "HSE06, relaxed": 0.46}, "barrier_eV": {"r²SCAN": 1.02, "HSE06": 1.03, "DD-PBE0": 1.04, "HISS": 1.06, "HSE06, relaxed": 1.01}, "barrier's_range_across_methods": {"eV": 0.05, "percent_of_their_mean": 5}, "zero-point_change_eV": -0.01, "other_saddles_that_slow_it": [{"over_r²SCAN's_highest_eV": {"r²SCAN": -0.03, "HSE06": -0.04, "DD-PBE0": -0.04, "HISS": -0.05}, "imaginary_wavenumber_cm⁻¹": 59, "zero-point_change_eV": -0.01, "prefactor_THz": {"100 °C": 9.7, "250 °C": 9.9, "400 °C": 10.0}}], "rates": {"100 °C": {"prefactor_THz": 11.0, "log10_of_the_rate_per_second": {"r²SCAN": -0.9, "HSE06": -1.0, "DD-PBE0": -1.1, "HISS": -1.4, "HSE06, relaxed": -0.7}, "range_in_decades": 0.7}, "250 °C": {"prefactor_THz": 12.0, "log10_of_the_rate_per_second": {"r²SCAN": 3.0, "HSE06": 3.0, "DD-PBE0": 2.9, "HISS": 2.7, "HSE06, relaxed": 3.2}, "range_in_decades": 0.5}, "400 °C": {"prefactor_THz": 12.0, "log10_of_the_rate_per_second": {"r²SCAN": 5.2, "HSE06": 5.1, "DD-PBE0": 5.1, "HISS": 4.9, "HSE06, relaxed": 5.3}, "range_in_decades": 0.4}}, "notes": ["Its rates count the other saddle given too, while the barrier and the prefactor beside them are those of r²SCAN's highest alone. A height over it is from single points at both saddles, as the search left them, with spin tested only at a narrow gap. Relaxed HSE06 takes HSE06's."]}, {"hop": "F moves to another place", "its_move_Å": 3.48, "its_metals": {"kept": "none", "lost": "InGa", "gained": "InGa"}, "saddles_on_the_way": 1, "film's_change": {"furthest_move": "F by 3.48 Å", "move_over_0.5_Å": "1 F"}, "saddle": {"its_unstable_mode_moves_most": "F", "its_anions": [{"atom": "F", "its_metals_(and_how_many_O_each_has)": "Ga at 1.97 Å (4 O)", "Bader_charge_e": -0.82}], "atoms_within_3.5_Å_of_the_moving_F_xyz": "F 0.00 0.00 0.00; Ga -0.76 1.65 -0.74; Ga 0.38 -0.72 -2.23; Ga 0.91 -1.25 1.88; O -0.99 0.50 -2.21; O 0.58 2.37 0.55; O -0.43 -2.24 1.09; O 2.37 -0.50 1.18; O 1.84 -1.68 -1.61; In 2.49 1.54 0.65; O -2.42 1.94 0.05; In -2.29 -1.50 1.57; O -3.03 -1.37 -0.33; O -0.80 -2.23 -2.38; O 0.39 -0.26 3.38; Zn -2.47 -0.81 -2.28", "imaginary_wavenumber_cm⁻¹": 116}, "end": {"it_is": "a fluoride ion", "its_anions": [{"atom": "F", "its_metals_(and_how_many_O_each_has)": "Ga at 2.07 Å (4 O), In at 2.25 Å (4 O)", "Bader_charge_e": -0.82}]}, "end_over_the_start_eV": {"r²SCAN": 0.56, "HSE06": 0.56, "DD-PBE0": 0.56, "HISS": 0.59, "HSE06, relaxed": 0.56}, "barrier_eV": {"r²SCAN": 1.12, "HSE06": 1.14, "DD-PBE0": 1.17, "HISS": 1.28, "HSE06, relaxed": 1.14}, "barrier's_range_across_methods": {"eV": 0.17, "percent_of_their_mean": 14}, "zero-point_change_eV": -0.02, "rates": {"100 °C": {"prefactor_THz": 20.0, "log10_of_the_rate_per_second": {"r²SCAN": -1.8, "HSE06": -2.1, "DD-PBE0": -2.5, "HISS": -4.0, "HSE06, relaxed": -2.1}, "range_in_decades": 2.3}, "250 °C": {"prefactor_THz": 19.0, "log10_of_the_rate_per_second": {"r²SCAN": 2.5, "HSE06": 2.3, "DD-PBE0": 2.0, "HISS": 0.9, "HSE06, relaxed": 2.3}, "range_in_decades": 1.6}, "400 °C": {"prefactor_THz": 18.0, "log10_of_the_rate_per_second": {"r²SCAN": 4.9, "HSE06": 4.7, "DD-PBE0": 4.5, "HISS": 3.6, "HSE06, relaxed": 4.8}, "range_in_decades": 1.3}}}], "barriers_of_the_other_hops_that_were_found,_in_r²SCAN_at_the_lower_cutoff_eV": [1.19, 1.48, 1.51, 1.74]}], "note_on_the_runs": "A run of rough relaxations has up to four, with the time of all and the steps of the longest.", "run_times": ["rough r²SCAN relaxations of a search, in our DFT code, 6 runs (169 atoms): 201 to 1,846 s each on 4 vCPUs (AMD EPYC, Intel Xeon).", "rough r²SCAN bands, with their saddles and descents, in our DFT code, 24 runs (169 atoms): 177 to 7,350 s each on 4 vCPUs (AMD EPYC, Intel Xeon).", "r²SCAN saddle search and single point, in our DFT code, 2 runs (169 atoms): 212 to 246 s each on 8 vCPUs (AMD EPYC).", "single points in HSE06, DD-PBE0, HISS, with the search for lower states, in our DFT code (169 atoms): 2,123 s on 16 vCPUs (Intel Xeon).", "HSE06 saddle search and single point, in our DFT code, 2 runs (169 atoms): 1,154 to 2,300 s each on 16 vCPUs (Intel Xeon).", "r²SCAN relaxation and single point, in our DFT code, 2 runs (169 atoms): 175 to 192 s each on 8 vCPUs (AMD EPYC).", "single points in HSE06, DD-PBE0, HISS, with the search for lower states, in our DFT code, 3 runs (169 atoms): 40 to 50 s each on one H100.", "HSE06 relaxation and single point, in our DFT code, 2 runs (169 atoms): 24 to 26 s each on one H100.", "the whole cell's rough r²SCAN force constants, by finite differences, in our DFT code, 4 runs (169 atoms): 221 to 235 s each on one H100.", "single points in r²SCAN, HSE06, DD-PBE0, HISS, with the search for lower states, in our DFT code, 2 runs (169 atoms): 49 to 53 s each on one H100."]}